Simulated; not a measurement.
{"series": "Wet etching by H₃O⁺ (hydrolysis), with 1 further water molecule: M(OH)₂(H₂O)–PH₂", "what_changes": "the element M", "about": "These values are gathered from the members' own records, and the series may have further members that aren't given here. A pair of members is compared in the methods that have both. The methods disagree on it if two put it in opposite orders, each by more than any stated margin, and it's otherwise too close to tell if one is within that margin. Signs are counted likewise. A percentage is null where the mean size is within the margin. Agreement between methods doesn't show that they're right.", "quantities": [{"quantity": "the free-energy barrier at 25 °C, in kJ/mol, as the largest rise from the separate reactants, their complex or an intermediate", "methods_and_checks": ["Each cluster is a free molecule, whose name gives the bond that breaks after a dash, or as atoms 1 and 2 of its SMILES, and one step's rate isn't a film's etch rate. The functionals' values are def2-TZVPD single points by PySCF 2.15.1, in SMD water unless another continuum is named, on B3LYP-D4's structures, which a learned potential proposed, and with B3LYP-D4's vibrations. Any CCSD(T) is Psi4 1.11's DLPNO, with MP2's correction to the basis limit and ωB97M-V's solvation. The separate reactants are the cluster alone, and the etchant with its waters, each at 1 mol/L but for water, which is pure. Every method's barrier is along the path whose top is the lowest found by ωB97M-V, though it may start from a minimum beside that path, and every method's highest free energy is on that same path, which needn't be the lowest by the other methods. These calculations missed their check against measurements. ωB97M-V's barriers are 13 kJ/mol (17%) off on average for molecules in water, and order 49 of 53 clearly different pairs rightly, but its differences are about as far off as the measured ones are large. Against films' etch rates it's 27 kJ/mol (30%) off for Si, Ge and their compounds, and 44 (54%) too low for metals' oxides. It orders only 24 of 35 clear pairs of films rightly, and wrongly makes nitride faster than silica in dilute HF, and Ge slower than Si in H₂O₂.", "A metal starts with at most four neighbours here, fewer than it has in many solids, and so may react far more easily than its film. Its levels include its uptake of water, which is taken to be fast, so they aren't like for like with a nonmetal's. It can take up only the case's own few waters, which it shares with any second metal, so it may still have too few.", "The continuum alone hydrates a small ion too weakly, so with few waters the separate reactants lie too high, by tens of kJ/mol where there are none, and the levels above them are too low. The barrier can still be much higher, with so little water to carry a proton or hydrate the group that leaves.", "Water's own path also runs in such a bath, so a barrier above water's doesn't mean that this etchant slows the step."], "members": [{"member": "Ga(OH)₂(H₂O)–PH₂", "note": "Hydrolysis.", "ωB97M-V": 66.4, "PBE0-D3(BJ)": 53.4, "r²SCAN-D4": 51.8, "LC-ωPBE-D3(BJ)": 49.0, "CCSD(T)": 62.8, "ωB97M-V in C-PCM": 68.6}, {"member": "In(OH)₂(H₂O)–PH₂", "note": "Hydrolysis.", "ωB97M-V": 111.6, "PBE0-D3(BJ)": 91.9, "r²SCAN-D4": 91.1, "LC-ωPBE-D3(BJ)": 93.3, "CCSD(T)": 110.8, "ωB97M-V in C-PCM": 116.9}], "agreement": {"margin": 4.0, "all methods": {"on_each_member's_sign": {"agree": 2, "disagree": 0}, "on_each_pair's_order": {"agree": 1, "disagree": 0}}, "PBE0-D3(BJ) against ωB97M-V": {"on_each_member's_sign": {"agree": 2, "disagree": 0}, "on_each_pair's_order": {"agree": 1, "disagree": 0}, "mean_difference": -16.3, "mean_absolute_difference_as_percent_of_the_mean_size": 18.4, "mean_absolute_difference_in_changes_between_members_as_percent_of_their_mean_size": 14.8}, "r²SCAN-D4 against ωB97M-V": {"on_each_member's_sign": {"agree": 2, "disagree": 0}, "on_each_pair's_order": {"agree": 1, "disagree": 0}, "mean_difference": -17.6, "mean_absolute_difference_as_percent_of_the_mean_size": 19.7, "mean_absolute_difference_in_changes_between_members_as_percent_of_their_mean_size": 13.1}, "LC-ωPBE-D3(BJ) against ωB97M-V": {"on_each_member's_sign": {"agree": 2, "disagree": 0}, "on_each_pair's_order": {"agree": 1, "disagree": 0}, "mean_difference": -17.9, "mean_absolute_difference_as_percent_of_the_mean_size": 20.1, "mean_absolute_difference_in_changes_between_members_as_percent_of_their_mean_size": 2.0}, "CCSD(T) against ωB97M-V": {"on_each_member's_sign": {"agree": 2, "disagree": 0}, "on_each_pair's_order": {"agree": 1, "disagree": 0}, "mean_difference": -2.2, "mean_absolute_difference_as_percent_of_the_mean_size": 2.5, "mean_absolute_difference_in_changes_between_members_as_percent_of_their_mean_size": 6.2}, "ωB97M-V in C-PCM against ωB97M-V": {"on_each_member's_sign": {"agree": 2, "disagree": 0}, "on_each_pair's_order": {"agree": 1, "disagree": 0}, "mean_difference": 3.75, "mean_absolute_difference_as_percent_of_the_mean_size": 4.2, "mean_absolute_difference_in_changes_between_members_as_percent_of_their_mean_size": 6.9}}}, {"quantity": "the path's highest free energy above the separate reactants at 25 °C, in kJ/mol", "methods_and_checks": ["Each cluster is a free molecule, whose name gives the bond that breaks after a dash, or as atoms 1 and 2 of its SMILES, and one step's rate isn't a film's etch rate. The functionals' values are def2-TZVPD single points by PySCF 2.15.1, in SMD water unless another continuum is named, on B3LYP-D4's structures, which a learned potential proposed, and with B3LYP-D4's vibrations. Any CCSD(T) is Psi4 1.11's DLPNO, with MP2's correction to the basis limit and ωB97M-V's solvation. The separate reactants are the cluster alone, and the etchant with its waters, each at 1 mol/L but for water, which is pure. Every method's barrier is along the path whose top is the lowest found by ωB97M-V, though it may start from a minimum beside that path, and every method's highest free energy is on that same path, which needn't be the lowest by the other methods. These calculations missed their check against measurements. ωB97M-V's barriers are 13 kJ/mol (17%) off on average for molecules in water, and order 49 of 53 clearly different pairs rightly, but its differences are about as far off as the measured ones are large. Against films' etch rates it's 27 kJ/mol (30%) off for Si, Ge and their compounds, and 44 (54%) too low for metals' oxides. It orders only 24 of 35 clear pairs of films rightly, and wrongly makes nitride faster than silica in dilute HF, and Ge slower than Si in H₂O₂.", "A metal starts with at most four neighbours here, fewer than it has in many solids, and so may react far more easily than its film. Its levels include its uptake of water, which is taken to be fast, so they aren't like for like with a nonmetal's. It can take up only the case's own few waters, which it shares with any second metal, so it may still have too few.", "The continuum alone hydrates a small ion too weakly, so with few waters the separate reactants lie too high, by tens of kJ/mol where there are none, and the levels above them are too low. The barrier can still be much higher, with so little water to carry a proton or hydrate the group that leaves.", "Water's own path also runs in such a bath, so a barrier above water's doesn't mean that this etchant slows the step."], "members": [{"member": "Ga(OH)₂(H₂O)–PH₂", "ωB97M-V": 41.9, "PBE0-D3(BJ)": 26.7, "r²SCAN-D4": 28.4, "LC-ωPBE-D3(BJ)": 30.1, "CCSD(T)": 39.7, "ωB97M-V in C-PCM": 32.4}, {"member": "In(OH)₂(H₂O)–PH₂", "ωB97M-V": 51.3, "PBE0-D3(BJ)": 43.2, "r²SCAN-D4": 36.6, "LC-ωPBE-D3(BJ)": 40.2, "CCSD(T)": 53.3, "ωB97M-V in C-PCM": 35.2}], "agreement": {"margin": 4.0, "all methods": {"on_each_member's_sign": {"agree": 2, "disagree": 0}, "on_each_pair's_order": {"agree": 0, "disagree": 0, "too_close_to_tell": 1}}, "PBE0-D3(BJ) against ωB97M-V": {"on_each_member's_sign": {"agree": 2, "disagree": 0}, "on_each_pair's_order": {"agree": 1, "disagree": 0}, "mean_difference": -11.6, "mean_absolute_difference_as_percent_of_the_mean_size": 25.0, "mean_absolute_difference_in_changes_between_members_as_percent_of_their_mean_size": 75.5}, "r²SCAN-D4 against ωB97M-V": {"on_each_member's_sign": {"agree": 2, "disagree": 0}, "on_each_pair's_order": {"agree": 1, "disagree": 0}, "mean_difference": -14.1, "mean_absolute_difference_as_percent_of_the_mean_size": 30.3, "mean_absolute_difference_in_changes_between_members_as_percent_of_their_mean_size": 12.8}, "LC-ωPBE-D3(BJ) against ωB97M-V": {"on_each_member's_sign": {"agree": 2, "disagree": 0}, "on_each_pair's_order": {"agree": 1, "disagree": 0}, "mean_difference": -11.4, "mean_absolute_difference_as_percent_of_the_mean_size": 24.6, "mean_absolute_difference_in_changes_between_members_as_percent_of_their_mean_size": 7.4}, "CCSD(T) against ωB97M-V": {"on_each_member's_sign": {"agree": 2, "disagree": 0}, "on_each_pair's_order": {"agree": 1, "disagree": 0}, "mean_difference": -0.1, "mean_absolute_difference_as_percent_of_the_mean_size": 4.5, "mean_absolute_difference_in_changes_between_members_as_percent_of_their_mean_size": 44.7}, "ωB97M-V in C-PCM against ωB97M-V": {"on_each_member's_sign": {"agree": 2, "disagree": 0}, "on_each_pair's_order": {"agree": 0, "disagree": 0, "too_close_to_tell": 1}, "mean_difference": -12.8, "mean_absolute_difference_as_percent_of_the_mean_size": 27.5, "mean_absolute_difference_in_changes_between_members_as_percent_of_their_mean_size": 70.2}}}]}